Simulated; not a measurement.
{"material": "R-3c Al₂O₃(0001) on F-43m CuBr(111)A", "family": "junctions of semiconductors and insulators", "design": {"substrate": "CuBr", "film": "Al2O3", "fit": 1}, "method": "One abrupt interface between two stoichiometric slabs in vacuum, at 0 K, with the film strained to the substrate. Indices are on the axes of each space group's standard setting. Each crystal was relaxed beforehand in r²SCAN+rVV10 in VASP. The learned potential PET-MAD ranked its faces and endings, and with D3 chose the arrangement, and but for magnetic metals and some other magnets set the film's thinning and inner displacements and each slab's far face, which DFT holds as they are. r²SCAN+rVV10 in our DFT code (PAW, 480 eV, dipole correction) relaxed up to 6 Å on each side of the interface, and the same atoms of each slab alone, for up to three pairs of endings. The values are those of the pair with the highest work of separation less the cost of its two cuts, which is the potential's less what the bare slabs gain in DFT. Band edges are those of the unstrained bulk crystals in HSE06, plus any spin–orbit shift from r²SCAN in VASP, lined up by the atoms' potentials in each slab's middle, and followed to the interface along any field there.", "check_against_measurements": {"summary": "The valence offsets were compared with published measurements on 103 pairs, whatever face was measured, and the conduction offsets on 40, many of them derived from measured gaps. They were 0.91 and 0.93 eV off (root mean square). Half of the valence offsets were within 0.38 eV, but 19 missed by over 1 eV, and the worst by 3.9 eV. Sorted afterwards, those with a face that is said to be made neutral by a partly filled plane, or with a warning of a field, did no better than predicting no change, and those with a gap of over 6 eV were about 1.2 eV off. The work and the dipole are unchecked. About a fifth of the library was added after this comparison: most of its magnets, ordered alloys and semimetals, every crystal of over 24 atoms, and those with Pr, Nd or a noble gas.", "properties": {"valence offset": {"bar": "missed, with a mean error in a change of 0.92 eV, against a bar of 0.35 and 1.76 for predicting no change", "least_change_taken_as_resolved": "0.95 eV"}, "conduction offset": {"bar": "missed, with a mean error in a change of 0.70 eV, against a bar of 0.35 and 1.42 for predicting no change", "least_change_taken_as_resolved": "0.95 eV"}}}, "known_limit": "Our DFT code often warns that a k-mesh, which is shifted off Γ, lacks the crystal's symmetry. For 107 bulk crystals with that warning, the HSE06 gaps were within 0.1 eV of VASP's. Its effect on the slabs is untested.", "warnings": ["Nothing tests how far the two crystals would react in time, or whether this interface could be grown. Other faces, endings or oxygen contents can give very different values."], "caution": "Some of these results are doubtful; see the notes after them.", "substrate": {"formula": "CuBr", "space_group": "F-43m", "lattice_lengths_A": [5.624, 5.624, 5.624], "face": "(111)A", "cells_in_the_ending": 4, "outer_planes_before_relaxing": "Cu₃, Br₄ at 0.8 Å", "on_the_relaxed_bare_face": "each element's outermost atom lies at a depth of 0.0 Å for Br and 0.6 Å for Cu", "hse06_gap_eV": 2.19, "r2scan_rvv10_gap_without_spin_orbit_coupling_eV": 0.88, "spin_orbit_coupling_included": true, "bare_ionisation_energy_eV": 5.7, "bare_electron_affinity_eV": 3.52}, "film": {"formula": "Al2O3", "space_group": "R-3c", "lattice_lengths_A": [4.749, 4.749, 12.952], "face": "(0001)", "cells_in_the_ending": 1, "outer_planes_before_relaxing": "Al, O₃ at 0.8 Å, Al at 1.7 Å, Al at 2.2 Å", "on_the_relaxed_bare_face": "each element's outermost atom lies at a depth of 0.0 Å for Al and 0.2 Å for O", "note": "The lattice lengths are the unstrained crystal's, and the bare levels the strained film's.", "hse06_gap_eV": 8.2, "r2scan_rvv10_gap_without_spin_orbit_coupling_eV": 7.18, "spin_orbit_coupling_included": false, "bare_ionisation_energy_eV": 6.84, "bare_electron_affinity_eV": -1.36}, "fit": "3 cells of Al₂O₃(0001) on 4 of CuBr(111)A, with [01-10] along [10-1], in 54.8 Å² and 176 atoms; the film is strained by −3.3% and −3.3% in the plane and +1.8% along its normal", "values": {"valence_offset_eV": -0.84, "conduction_offset_eV": 5.16, "work_of_separation_J_per_m2": 0.76, "shortest_distance_across_A": 2.07, "interface_dipole_eV": 0.29, "alignment": "straddling (type I), with the lower conduction edge in CuBr and the higher valence edge in CuBr"}, "standard_errors": {}, "definitions": {"valence_offset_eV": "The film's valence edge less the substrate's.", "conduction_offset_eV": "The film's conduction edge less the substrate's.", "work_of_separation_J_per_m2": "The energy to part the interface into two relaxed slabs, with the film still strained.", "shortest_distance_across_A": "The shortest distance between an atom of the substrate and one of the film.", "interface_dipole_eV": "How far joining raises the film's levels against the substrate's, from where a common vacuum level puts them."}, "search": ["the learned potential PET-MAD, with D3's dispersion, relaxed 32 placings of 2 pairs of endings, and has a work of separation of 0.86 J/m² for this one", "CuBr(111)A is made neutral by a partly filled outer plane, and ends, before relaxing and in 4 cells of its face, in Cu₃, Br₄ at 0.8 Å", "Al₂O₃ ends, before relaxing and in one cell of its face, in Al, O₃ at 0.8 Å, Al at 1.7 Å, Al at 2.2 Å"], "other_endings": ["in the same DFT with CuBr ending in Br, Cu₄ at 2.4 Å, which ranks 0.69 J/m² behind: valence offset +1.09 eV, conduction offset +7.10 eV, dipole −0.07 eV and work of separation 0.26 J/m², with a bare ionisation energy of 7.99 eV for CuBr and Al–Br nearest across (its joined cell's furthest atom, of Cu, moved 1.50 Å; less sure, for a field in a slab, a rearranged joined cell and a rearranged bare slab)"], "bonding": "shortest distance across 2.07 Å (O–Cu, the film's atom first); contacts within 1.17 times their covalent radii and 0.7 Å of both atoms' shortest: O–Cu 7.3 per nm² at 2.07–2.25 Å, Al–Br 5.5 per nm² at 2.51–2.66 Å, Al–Cu 1.8 per nm² at 2.73 Å", "structure": {"cell_A": [[7.953, 0.0, 0.0], [-3.976, 6.887, 0.0], [0.0, 0.0, 51.2]], "symbols": "Cu Br Br Br Br Cu Cu Cu Cu Br Br Br Br Cu Cu Cu Cu Br Br Br Br Cu Cu Cu Cu Br Br Br Br Cu Cu Cu Cu Br Br Br Br Cu Cu Cu Cu Br Br Br Br Cu Cu Cu Cu Br Br Br Br Cu Cu Cu Al O O O Al Al O O O Al Al O O O Al Al O O O Al Al O O O Al Al O O O Al Al O O O Al Al O O O Al Al O O O Al Al O O O Al Al O O O Al Al O O O Al Al O O O Al Al O O O Al Al O O O Al Al O O O Al Al O O O Al Al O O O Al Al O O O Al Al O O O Al Al O O O Al Al O O O Al Al O O O Al Al O O O Al", "substrate_atoms": 56, "positions_from_the_learned_potential_A": [[-0.03, 4.53, 6.93], [1.97, 5.73, 6.84], [3.92, 2.25, 6.54], [-2.17, 5.68, 6.62], [-0.13, 2.13, 6.62], [1.34, 0.76, 8.03], [5.82, 3.34, 7.51], [3.81, 0.08, 7.52], [2.02, 3.24, 7.55], [3.97, 6.88, 9.95], [5.96, 3.44, 9.95], [3.98, 0.0, 9.98], [1.99, 3.45, 9.99], [1.99, 1.15, 10.72], [0.0, 4.59, 10.72], [5.96, 1.15, 10.72], [3.98, 4.59, 10.72], [1.99, 1.15, 13.15], [0.0, 4.59, 13.15], [5.96, 1.15, 13.15], [3.98, 4.59, 13.15], [3.98, 2.3, 13.96], [1.99, 5.74, 13.96], [0.0, 2.3, 13.96], [-1.99, 5.74, 13.96], [3.98, 2.3, 16.4], [1.99, 5.74, 16.4], [0.0, 2.3, 16.4], [-1.99, 5.74, 16.4], [-1.99, 3.44, 17.21], [-3.98, 6.89, 17.21], [1.99, 3.44, 17.21], [0.0, 6.89, 17.21], [-1.99, 3.44, 19.64], [-3.98, 6.89, 19.64], [1.99, 3.44, 19.64], [0.0, 6.89, 19.64], [0.0, 4.59, 20.46], [1.99, 1.15, 20.46], [3.98, 4.59, 20.46], [5.96, 1.15, 20.46], [0.13, 4.65, 22.87], [1.9, 1.02, 22.91], [4.02, 4.4, 22.91], [6.09, 1.19, 22.93], [2.21, 5.81, 22.19], [3.96, 2.03, 22.18], [-1.96, 5.6, 23.71], [0.31, 2.55, 23.96], [2.37, 5.55, 26.07], [3.61, 1.75, 26.11], [-1.9, 5.31, 26.05], [-0.33, 1.97, 26.18], [4.79, 3.53, 27.23], [0.27, 5.37, 27.25], [1.6, 3.31, 26.16], [-0.72, 3.22, 44.66], [-2.13, 4.08, 44.4], [-0.76, 1.57, 44.4], [4.7, 1.71, 44.4], [4.58, 3.22, 43.46], [1.93, 3.22, 43.22], [4.59, 4.66, 42.2], [3.34, 2.51, 42.2], [5.82, 2.5, 42.2], [-0.72, 3.22, 41.3], [4.58, 3.22, 40.88], [-0.72, 1.8, 40.0], [0.51, 3.93, 40.0], [-1.95, 3.93, 40.0], [5.91, 0.92, 39.12], [-0.72, 3.22, 38.68], [5.91, 2.34, 37.8], [0.7, 2.51, 37.8], [3.16, 2.51, 37.8], [4.58, 3.22, 36.92], [-2.04, 5.52, 36.48], [4.58, 1.8, 35.6], [-2.14, 3.93, 35.6], [3.36, 3.93, 35.6], [-0.72, 3.22, 34.72], [4.58, 3.22, 34.28], [-0.72, 4.64, 33.41], [6.01, 2.51, 33.41], [0.51, 2.51, 33.41], [5.91, 0.93, 32.51], [-0.72, 3.21, 32.07], [-2.05, 4.09, 31.18], [-0.81, 1.63, 31.2], [4.68, 1.65, 31.21], [4.57, 3.22, 30.23], [-2.04, 5.52, 29.9], [4.61, 4.69, 28.95], [3.3, 2.56, 29.09], [5.79, 2.46, 28.99], [-0.67, 3.11, 28.48], [3.26, 0.92, 44.66], [1.85, 1.78, 44.4], [-0.76, 6.17, 44.4], [-3.25, 6.3, 44.4], [0.61, 0.92, 43.46], [5.91, 0.92, 43.22], [0.61, 2.36, 42.2], [7.31, 0.21, 42.2], [1.85, 0.2, 42.2], [3.26, 0.92, 41.3], [0.61, 0.92, 40.88], [-0.72, 6.39, 40.0], [4.48, 1.63, 40.0], [2.03, 1.63, 40.0], [-2.04, 5.52, 39.12], [3.26, 0.92, 38.68], [1.93, 0.05, 37.8], [4.68, 0.22, 37.8], [7.14, 0.22, 37.8], [0.61, 0.92, 36.92], [1.93, 3.22, 36.48], [-3.37, 6.39, 35.6], [1.83, 1.63, 35.6], [-0.62, 1.63, 35.6], [3.26, 0.92, 34.72], [0.61, 0.92, 34.28], [3.26, 2.34, 33.41], [2.03, 0.22, 33.41], [4.48, 0.22, 33.41], [-2.05, 5.52, 32.51], [3.25, 0.92, 32.08], [1.91, 1.79, 31.24], [-0.8, 6.21, 31.19], [-3.28, 6.23, 31.18], [0.62, 0.92, 30.18], [1.94, 3.23, 29.99], [0.71, 2.37, 29.07], [7.27, 0.28, 29.01], [1.86, 0.15, 28.99], [3.24, 0.99, 28.47], [3.26, 5.52, 44.66], [1.85, 6.37, 44.4], [3.22, 3.87, 44.4], [0.72, 4.01, 44.4], [0.61, 5.52, 43.46], [-2.04, 5.52, 43.22], [4.59, 0.07, 42.2], [-0.64, 4.8, 42.2], [1.85, 4.79, 42.2], [3.26, 5.52, 41.3], [0.61, 5.52, 40.88], [3.26, 4.1, 40.0], [-3.47, 6.23, 40.0], [2.03, 6.22, 40.0], [1.93, 3.22, 39.12], [3.26, 5.52, 38.68], [1.93, 4.64, 37.8], [4.68, 4.81, 37.8], [-0.82, 4.81, 37.8], [0.61, 5.52, 36.92], [5.91, 0.92, 36.48], [0.61, 4.1, 35.6], [1.83, 6.23, 35.6], [-0.62, 6.22, 35.6], [3.26, 5.52, 34.72], [0.61, 5.52, 34.28], [7.23, 0.05, 33.41], [2.03, 4.81, 33.41], [4.48, 4.81, 33.41], [1.93, 3.22, 32.53], [3.26, 5.52, 32.08], [1.91, 6.39, 31.21], [3.19, 3.93, 31.24], [0.7, 3.96, 31.24], [0.61, 5.51, 30.23], [5.89, 0.92, 29.92], [4.6, 0.07, 28.98], [-0.67, 4.77, 28.97], [1.84, 4.75, 29.07], [3.2, 5.57, 28.47]], "relaxed_positions_A": [[-0.03, 4.53, 6.93], [1.97, 5.73, 6.84], [3.92, 2.25, 6.54], [-2.17, 5.68, 6.62], [-0.13, 2.13, 6.62], [1.34, 0.76, 8.03], [5.82, 3.34, 7.51], [3.81, 0.08, 7.52], [2.02, 3.24, 7.55], [3.97, 6.88, 9.95], [5.96, 3.44, 9.95], [3.98, 0.0, 9.98], [1.99, 3.45, 9.99], [1.99, 1.15, 10.72], [0.0, 4.59, 10.72], [5.96, 1.15, 10.72], [3.98, 4.59, 10.72], [1.99, 1.15, 13.15], [0.0, 4.59, 13.15], [5.96, 1.15, 13.15], [3.98, 4.59, 13.15], [3.98, 2.3, 13.96], [1.99, 5.74, 13.96], [0.0, 2.3, 13.96], [-1.99, 5.74, 13.96], [3.98, 2.3, 16.4], [1.99, 5.74, 16.4], [0.0, 2.3, 16.4], [-1.99, 5.74, 16.4], [-1.99, 3.44, 17.21], [-3.98, 6.89, 17.21], [1.99, 3.44, 17.21], [0.0, 6.89, 17.21], [-1.99, 3.44, 19.64], [-3.98, 6.89, 19.64], [1.99, 3.44, 19.64], [0.0, 6.89, 19.64], [0.0, 4.59, 20.46], [1.99, 1.15, 20.46], [3.98, 4.59, 20.46], [5.96, 1.15, 20.46], [0.07, 4.71, 22.86], [1.75, 1.1, 22.89], [4.07, 4.46, 22.87], [6.07, 1.27, 22.88], [2.18, 5.83, 22.53], [3.87, 2.04, 22.62], [-1.97, 5.78, 23.85], [0.32, 2.77, 24.17], [2.44, 5.48, 26.08], [3.58, 1.69, 26.11], [-1.86, 5.23, 26.1], [-0.32, 1.86, 26.19], [4.87, 3.41, 27.26], [0.39, 5.41, 27.34], [1.58, 3.27, 26.42], [-0.72, 3.22, 44.68], [-2.13, 4.08, 44.41], [-0.76, 1.58, 44.41], [4.7, 1.72, 44.41], [4.58, 3.22, 43.47], [1.93, 3.22, 43.23], [4.59, 4.66, 42.21], [3.33, 2.51, 42.21], [5.82, 2.5, 42.21], [-0.72, 3.22, 41.32], [4.58, 3.22, 40.89], [-0.72, 1.81, 40.01], [0.5, 3.93, 40.01], [-1.95, 3.93, 40.01], [5.91, 0.93, 39.13], [-0.72, 3.22, 38.69], [5.9, 2.34, 37.81], [0.7, 2.51, 37.81], [3.16, 2.51, 37.81], [4.58, 3.22, 36.93], [-2.05, 5.52, 36.5], [4.58, 1.81, 35.62], [-2.15, 3.93, 35.62], [3.35, 3.93, 35.62], [-0.72, 3.22, 34.74], [4.58, 3.22, 34.3], [-0.72, 4.64, 33.42], [6.0, 2.51, 33.42], [0.51, 2.51, 33.42], [5.91, 0.93, 32.54], [-0.72, 3.22, 32.1], [-2.05, 4.09, 31.2], [-0.81, 1.64, 31.2], [4.67, 1.64, 31.2], [4.57, 3.23, 30.25], [-2.04, 5.52, 29.93], [4.62, 4.68, 28.98], [3.3, 2.57, 29.08], [5.79, 2.46, 28.98], [-0.67, 3.13, 28.51], [3.25, 0.93, 44.68], [1.85, 1.78, 44.41], [-0.76, 6.17, 44.41], [-3.26, 6.31, 44.41], [0.6, 0.93, 43.47], [5.91, 0.93, 43.23], [0.61, 2.36, 42.21], [7.31, 0.22, 42.21], [1.85, 0.2, 42.21], [3.26, 0.93, 41.32], [0.6, 0.93, 40.89], [-0.72, 6.4, 40.01], [4.48, 1.64, 40.01], [2.03, 1.64, 40.01], [-2.05, 5.52, 39.13], [3.25, 0.93, 38.69], [1.93, 0.05, 37.81], [4.68, 0.22, 37.81], [7.13, 0.22, 37.81], [0.6, 0.93, 36.93], [1.93, 3.22, 36.5], [-3.37, 6.4, 35.62], [1.83, 1.64, 35.62], [-0.62, 1.64, 35.62], [3.25, 0.93, 34.74], [0.6, 0.93, 34.3], [3.25, 2.34, 33.42], [2.03, 0.22, 33.42], [4.48, 0.22, 33.42], [-2.05, 5.52, 32.54], [3.25, 0.93, 32.1], [1.91, 1.79, 31.24], [-0.8, 6.22, 31.21], [-3.28, 6.23, 31.2], [0.62, 0.92, 30.19], [1.94, 3.23, 30.01], [0.72, 2.38, 29.05], [7.26, 0.28, 29.01], [1.85, 0.14, 29.01], [3.23, 0.98, 28.49], [3.25, 5.52, 44.68], [1.85, 6.37, 44.41], [3.22, 3.87, 44.41], [0.72, 4.01, 44.41], [0.6, 5.52, 43.47], [-2.05, 5.52, 43.23], [4.59, 0.07, 42.21], [-0.64, 4.81, 42.21], [1.85, 4.8, 42.21], [3.26, 5.52, 41.32], [0.6, 5.52, 40.89], [3.26, 4.1, 40.01], [-3.47, 6.23, 40.01], [2.03, 6.23, 40.01], [1.93, 3.22, 39.13], [3.25, 5.52, 38.69], [1.93, 4.64, 37.81], [4.68, 4.81, 37.81], [-0.82, 4.81, 37.81], [0.6, 5.52, 36.93], [5.91, 0.93, 36.5], [0.6, 4.1, 35.62], [1.83, 6.23, 35.62], [-0.62, 6.23, 35.62], [3.25, 5.52, 34.74], [0.6, 5.52, 34.3], [7.23, 0.05, 33.42], [2.03, 4.81, 33.42], [4.48, 4.81, 33.42], [1.93, 3.22, 32.56], [3.26, 5.53, 32.1], [1.91, 6.39, 31.22], [3.18, 3.93, 31.24], [0.7, 3.95, 31.24], [0.61, 5.51, 30.26], [5.89, 0.92, 29.94], [4.6, 0.06, 28.97], [-0.66, 4.78, 29.01], [1.84, 4.76, 29.08], [3.23, 5.56, 28.5]], "largest_force_eV_per_A": 0.045}, "notes_on_the_results": {"warnings": ["Alone, the slab of CuBr carries a field, by which its bare levels were moved 0.13 eV.", "CuBr's bare levels, and so the dipole, are those of its partly filled plane, and may be far from a real surface's. So may the line-up, where the crystals hardly bond.", "The joined cell has rearranged, moving an atom of Cu in CuBr by 1.6 Å, and another search could end elsewhere.", "The crystals have begun to react or mix, and the values include that. These atoms have lost at least half of their shortest bonds to their own crystal, and are bonded to the other: 1 Br of CuBr (from Cu to Al).", "Alone, the slab of CuBr has rearranged, moving an atom of Cu by 1.9 Å. Its bare levels are that slab's, and the work is measured against it."]}, "run_times": ["structure search with the learned potential PET-MAD and D3 (176 atoms): 682 s on 16 vCPUs (AMD EPYC).", "r²SCAN+rVV10 potentials and edges of a bulk crystal in our DFT code, 2 runs (2 to 10 atoms): 6 to 8 s each on 16 vCPUs (AMD EPYC).", "HSE06 band edges of a bulk crystal in our DFT code, 2 runs (2 to 10 atoms): 6 to 20 s each on 16 vCPUs (AMD EPYC, Intel Xeon).", "r²SCAN+rVV10 relaxation of a slab in our DFT code, 5 runs (56 to 176 atoms): 44 to 851 s each on 16 vCPUs (AMD EPYC, Intel Xeon).", "r²SCAN+rVV10 single point of a slab in our DFT code, 5 runs (56 to 176 atoms): 60 to 517 s each on 16 vCPUs (AMD EPYC, Intel Xeon)."]}